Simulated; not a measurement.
{"formula": "BaNi2Ga", "space_group": "P6_3/mmc", "property": "plasma frequency and Fermi velocity", "method": {"name": "r²SCAN", "program": "The DFT code and BoltzTraP2 26.3.1", "known_error": "In our tests on 28 metals, its plasma frequencies missed the measured ones by 13% in the median and were mostly too high, most of all in the magnets Fe and FeSn, at 1.7 and 2.6 times the measured."}, "notes": ["BoltzTraP2 interpolated the bands from 4433 irreducible k-points. The sums over the Fermi surface are at 300 K, without spin–orbit coupling. The plasma frequency is Drude's, unscreened. All electrons are taken to have one mean free path λ, which isn't calculated. Correlations that make electrons heavier are left out."], "values": {"plasma_frequency_eV": 3.72, "rms_fermi_velocity_1e5_m_per_s": 4.41, "resistivity_times_mean_free_path_1e-16_ohm_m2": 17.4, "lowest_plasma_frequency_eV": 1.61, "highest_plasma_frequency_eV": 4.41, "resistivity_times_mean_free_path_along_best_axis_1e-16_ohm_m2": 12.7, "resistivity_times_mean_free_path_along_worst_axis_1e-16_ohm_m2": 64.3}, "structure": {"cell": {"a": 4.188, "c": 10.967}, "sites": [["Ba", "2c", "1/3", "2/3", 0.25], ["Ni", "4f", "1/3", "2/3", 0.5229], ["Ga", "2a", 0, 0, 0]], "relaxed_in": "r²SCAN", "starting_structure": "a guess, made by putting other elements into a known structure and scaling its cell"}, "ground_state": {"method": "r²SCAN", "program": "dft", "energy_above_hull_meV_per_atom": 0, "magnetic_order": "none"}, "notes_on_the_results": {"notes": ["The plasma frequency is 4.41 eV in the ab plane and 1.61 along c, with a root mean square of 3.72. On their own k-mesh, these sums have 0.57 states per eV and atom at the Fermi level.", "The resistivity times λ is 12.7 × 10⁻¹⁶ Ω m² in the ab plane and 64.3 along c, with a harmonic mean of 17.4."]}, "run_times": {"this_property": ["r²SCAN single point with band energies, 2 runs (8 atoms, 400 k-points): 14 s (bands at 120 k-points) and 16 s (bands at 48 k-points) on 4 vCPUs (AMD EPYC).", "r²SCAN single point with band energies, 12 runs (8 atoms, 400 k-points): from 10 s (bands at 320 k-points) to 28 s (bands at 1,478 k-points) on 16 vCPUs, summing to 3.4 min.", "BoltzTraP2, band interpolation and Boltzmann transport, 5 runs (8 atoms, 6 bands): from 4 s (48 irreducible k-points) to 25 s (1,584 irreducible k-points) on 4 vCPUs (AMD EPYC), summing to 46 s.", "BoltzTraP2, band interpolation and Boltzmann transport (8 atoms, 6 bands, 4,433 irreducible k-points): 2.5 min on 32 vCPUs (AMD EPYC).", "Together these used 2.3 vCPU-hours."]}}